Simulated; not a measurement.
{"series": "The (307)[010] symmetric tilt boundary in C11b crystals", "what_changes": "the crystal", "about": "These values are gathered from the members' own records, and the series may have further members that aren't given here. A pair of members is compared in the methods that have both. The methods disagree on it if two put it in opposite orders, each by more than any stated margin, and it's otherwise too close to tell if one is within that margin. Signs are counted likewise. A percentage is null where the mean size is within the margin. Agreement between methods doesn't show that they're right.", "quantities": [{"quantity": "the boundary's energy, in J/m²"}, {"quantity": "the work of separation, in J/m²"}, {"quantity": "the excess volume, in Å³/Å²", "methods_and_checks": ["DFT at 0 K in the DFT code, on the lowest form that a search with potentials found, but for any that was set aside. r²SCAN relaxed it, and PBEsol and RPBE are single points, scaled to their own bulk volumes. The boundary has the crystal's own composition. The parted faces keep the boundary's repeat, with no larger reconstruction, and may keep part of the boundary. A larger repeat or a further search may find a weaker cut. Our energies of conducting compounds' boundaries have no lab check, as we found no usable measurement."], "members": [{"member": "MoSi2", "r²SCAN": 0.16}, {"member": "WSi2", "r²SCAN": 0.17}]}]}